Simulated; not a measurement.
{"material": "amorphous Si₆₉Y₃₁ oxide", "family": "silicate, aluminate and oxynitride glasses", "design": {"Al": 0, "Mg": 0, "Sr": 0, "La": 0, "Y": 31, "Sc": 0, "Ta": 0, "Ti": 0, "nitrogen": 0}, "nominal_atomic_percent": {"Si": 24.25, "Y": 10.9, "O": 64.85}, "method": "One small cell of this glass, which a learned potential quenched from the melt. r²SCAN in the DFT code relaxed the atoms without spin, in a cell whose volume the potential had set, and HSE06 was run on the result. A gap lies between a cell's highest filled and lowest empty levels at Γ, so tail and defect states count. The formation energy is from the elements' crystals and O₂ and N₂ molecules, with no correction. The quench is many orders of magnitude faster than any real melt's, and the glass has no hydrogen or pores, so a deposited film may be denser or lighter. This composition may crystallise or unmix when it is really melted.", "check_against_measurements": "None of these values has been checked against measurements.", "atoms_in_the_cell": {"O": 50, "Si": 19, "Y": 8}, "shows_crystalline_order": false, "formation_energy_ev_per_atom": -3.14, "r2scan_gap_ev": 4.302, "hse06_gap_ev": 5.388, "relaxation": {"converged": true, "steps": 7, "energy_change_ev": -0.113, "largest_force_left_ev_per_angstrom": 0.052}, "structure_from_the_learned_potential": {"cubic_cell_side_angstrom": 10.325, "positions_angstrom": {"O": [[8.253, 5.914, 7.889], [0.966, 4.862, 4.059], [6.492, 0.12, 4.458], [5.731, 6.219, 1.863], [3.273, 7.023, 8.008], [9.102, 3.878, 1.892], [3.751, 0.588, 5.346], [3.239, 1.827, 2.268], [2.216, 7.958, 10.206], [1.059, 0.743, 0.684], [0.035, 3.663, 10.001], [3.06, 0.145, 7.783], [7.711, 7.695, 2.522], [5.863, 8.92, 1.196], [7.838, 2.358, 9.154], [6.219, 6.129, 6.288], [5.272, 8.211, 3.599], [5.005, 3.77, 1.202], [3.058, 8.357, 5.901], [6.583, 5.251, 9.882], [8.365, 5.09, 5.199], [6.256, 1.318, 7.216], [4.06, 5.955, 10.286], [0.951, 8.277, 7.522], [2.182, 7.127, 3.206], [2.559, 3.301, 0.366], [7.384, 7.761, 9.689], [1.734, 2.858, 8.258], [0.54, 1.834, 2.897], [8.717, 10.168, 3.095], [1.768, 5.402, 9.264], [8.888, 1.24, 5.418], [0.225, 3.654, 6.104], [0.818, 5.499, 1.542], [8.669, 8.228, 4.801], [0.892, 9.106, 4.757], [2.864, 3.762, 5.724], [3.054, 4.613, 2.616], [6.08, 9.961, 9.202], [5.098, 3.126, 8.506], [7.329, 3.648, 7.039], [7.672, 9.293, 7.082], [10.308, 8.238, 2.503], [10.273, 0.511, 8.032], [2.266, 9.849, 2.721], [8.215, 10.103, 0.466], [7.809, 2.126, 3.188], [9.062, 5.93, 0.061], [1.584, 6.071, 6.196], [5.21, 9.27, 6.824]], "Si": [[2.815, 6.647, 9.529], [6.095, 7.712, 2.291], [8.899, 8.544, 3.232], [7.905, 0.845, 4.17], [6.996, 9.207, 10.318], [1.773, 5.594, 2.834], [1.362, 8.551, 3.349], [6.593, 2.676, 8.163], [7.514, 5.224, 6.545], [3.668, 9.745, 6.471], [9.863, 4.793, 0.84], [3.495, 3.386, 1.655], [1.7, 1.025, 2.153], [1.492, 4.562, 5.631], [7.807, 6.233, 9.421], [5.353, 5.268, 0.605], [6.405, 10.088, 7.638], [2.151, 7.396, 6.887], [1.626, 3.832, 9.512]], "Y": [[6.578, 8.018, 5.452], [1.471, 9.767, 9.218], [4.549, 0.025, 3.417], [3.599, 2.364, 7.126], [9.681, 2.499, 7.769], [9.336, 3.499, 4.138], [9.089, 1.562, 1.285], [9.812, 9.526, 6.331]]}}, "structure_relaxed_by_dft": {"cubic_cell_side_angstrom": 10.325, "positions_angstrom": {"O": [[8.268, 5.889, 7.914], [1.0, 4.86, 4.058], [6.474, 0.179, 4.418], [5.732, 6.237, 1.855], [3.273, 7.02, 8.014], [9.093, 3.899, 1.89], [3.733, 0.557, 5.328], [3.251, 1.846, 2.272], [2.218, 7.945, 10.214], [1.073, 0.755, 0.673], [0.043, 3.67, 10.015], [3.027, 0.133, 7.768], [7.704, 7.713, 2.495], [5.852, 8.944, 1.194], [7.832, 2.338, 9.198], [6.228, 6.084, 6.328], [5.278, 8.224, 3.585], [5.021, 3.766, 1.206], [3.048, 8.337, 5.903], [6.609, 5.231, 9.902], [8.381, 5.075, 5.227], [6.235, 1.33, 7.244], [4.063, 5.934, 10.283], [0.956, 8.276, 7.525], [2.174, 7.145, 3.197], [2.569, 3.303, 0.361], [7.377, 7.755, 9.69], [1.729, 2.851, 8.265], [0.543, 1.85, 2.894], [8.728, 10.175, 3.109], [1.772, 5.403, 9.255], [8.863, 1.251, 5.417], [0.264, 3.615, 6.086], [0.838, 5.501, 1.539], [8.629, 8.221, 4.792], [0.885, 9.126, 4.737], [2.911, 3.788, 5.741], [3.068, 4.633, 2.6], [6.087, 9.961, 9.186], [5.099, 3.159, 8.505], [7.368, 3.619, 7.075], [7.65, 9.279, 7.063], [10.291, 8.231, 2.501], [10.252, 0.504, 8.017], [2.264, 9.854, 2.694], [8.199, 10.103, 0.457], [7.826, 2.136, 3.164], [9.08, 5.956, 0.077], [1.563, 6.055, 6.212], [5.195, 9.285, 6.806]], "Si": [[2.82, 6.644, 9.53], [6.098, 7.734, 2.275], [8.879, 8.551, 3.232], [7.908, 0.862, 4.153], [6.984, 9.211, 10.308], [1.786, 5.605, 2.834], [1.341, 8.566, 3.336], [6.595, 2.676, 8.203], [7.531, 5.189, 6.574], [3.644, 9.727, 6.467], [9.869, 4.805, 0.849], [3.502, 3.402, 1.647], [1.692, 1.036, 2.143], [1.516, 4.542, 5.635], [7.819, 6.226, 9.434], [5.366, 5.267, 0.607], [6.392, 10.093, 7.615], [2.15, 7.377, 6.895], [1.621, 3.833, 9.513]], "Y": [[6.548, 7.964, 5.485], [1.445, 9.745, 9.211], [4.582, 0.036, 3.419], [3.61, 2.367, 7.142], [9.665, 2.487, 7.764], [9.35, 3.509, 4.142], [9.061, 1.581, 1.278], [9.787, 9.501, 6.321]]}}, "run_times": ["a learned potential's quench at 7 K/ps in LAMMPS, 4 melts to a run, 4 runs (401 atoms): 2,672 to 4,375 s each on 4 vCPUs (AMD EPYC, Intel Xeon).", "a learned potential's quench of 6 small cells in LAMMPS (77 atoms): 203 s on 4 vCPUs (AMD EPYC).", "r²SCAN relaxation, 6 runs (77 to 82 atoms): 30 to 99 s each on 16 vCPUs (AMD EPYC, Intel Xeon).", "r²SCAN single point, 6 runs (77 to 82 atoms): 4 to 7 s each on 16 vCPUs (AMD EPYC, Intel Xeon).", "HSE06 single point, 6 runs (77 to 82 atoms): 12 to 34 s each on 16 vCPUs (AMD EPYC, Intel Xeon)."]}